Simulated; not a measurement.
{"series": "added HX (3.0 per nm², or 2/3 for each (1×1) cell of the unreconstructed face), on β-Si₃N₄(10-10) with 4.5 NH₂ and 4.5 NH per nm²", "what_changes": "the halogen X", "about": "These values are gathered from the members' own records, and the series may have further members that aren't given here. A pair of members is compared in the methods that have both. The methods disagree on it if two put it in opposite orders, each by more than any stated margin, and it's otherwise too close to tell if one is within that margin. Signs are counted likewise. A percentage is null where the mean size is within the margin. Agreement between methods doesn't show that they're right.", "quantities": [{"quantity": "the mean energy of HX(g) → HX(surface, split or whole), in eV", "methods_and_checks": ["r²SCAN+rVV10, on the lowest structures that a search on learned potentials and DFT's relaxations found. A mean or a change counts from the starting surface. RPBE, rev-vdW-DF2 and HSE06 are single points on the r²SCAN+rVV10 structures and lattice, and of those only rev-vdW-DF2 has dispersion. The cell keeps the untreated lattice, so a modified layer can be strained. Energies have no zero-point, thermal or spin–orbit terms, and none is a barrier. These values haven't been checked against measurements."], "members": [{"member": "F", "note": "The added atoms lie on the surface, and break none of its back bonds. Still whole: 0 of the 4 HF. Formed, and still on the surface: 4 NH₃.", "r²SCAN+rVV10": -1.58, "RPBE": -1.26, "rev-vdW-DF2": -1.47, "HSE06": -1.37}, {"member": "Cl", "note": "The added atoms lie on the surface, and break none of its back bonds. Still whole: 0 of the 4 HCl. Formed, and still on the surface: 2 NH₃ (2 bonded to an atom of the surface) and 1 NH₄⁺.", "r²SCAN+rVV10": -1.32, "RPBE": -0.82, "rev-vdW-DF2": -1.26, "HSE06": -1.08}], "agreement": {"margin": 0.03, "all methods": {"on_each_member's_sign": {"agree": 2, "disagree": 0}, "on_each_pair's_order": {"agree": 1, "disagree": 0}}, "RPBE against r²SCAN+rVV10": {"on_each_member's_sign": {"agree": 2, "disagree": 0}, "on_each_pair's_order": {"agree": 1, "disagree": 0}, "mean_difference": 0.41, "mean_absolute_difference_as_percent_of_the_mean_size": 28.3, "mean_absolute_difference_in_changes_between_members_as_percent_of_their_mean_size": 69.2}, "rev-vdW-DF2 against r²SCAN+rVV10": {"on_each_member's_sign": {"agree": 2, "disagree": 0}, "on_each_pair's_order": {"agree": 1, "disagree": 0}, "mean_difference": 0.085, "mean_absolute_difference_as_percent_of_the_mean_size": 5.9, "mean_absolute_difference_in_changes_between_members_as_percent_of_their_mean_size": 19.2}, "HSE06 against r²SCAN+rVV10": {"on_each_member's_sign": {"agree": 2, "disagree": 0}, "on_each_pair's_order": {"agree": 1, "disagree": 0}, "mean_difference": 0.225, "mean_absolute_difference_as_percent_of_the_mean_size": 15.5, "mean_absolute_difference_in_changes_between_members_as_percent_of_their_mean_size": 11.5}}}, {"quantity": "the rise of the vacuum level over the slab's inside, in eV", "methods_and_checks": ["r²SCAN+rVV10, on the lowest structures that a search on learned potentials and DFT's relaxations found. A mean or a change counts from the starting surface. RPBE, rev-vdW-DF2 and HSE06 are single points on the r²SCAN+rVV10 structures and lattice, and of those only rev-vdW-DF2 has dispersion. The cell keeps the untreated lattice, so a modified layer can be strained. Energies have no zero-point, thermal or spin–orbit terms, and none is a barrier. These values haven't been checked against measurements."], "members": [{"member": "F", "r²SCAN+rVV10": 0.27, "RPBE": 0.26, "rev-vdW-DF2": 0.24, "HSE06": 0.31}, {"member": "Cl", "r²SCAN+rVV10": 1.05, "RPBE": 1.06, "rev-vdW-DF2": 1.01, "HSE06": 1.09}], "agreement": {"margin": 0.03, "all methods": {"on_each_member's_sign": {"agree": 2, "disagree": 0}, "on_each_pair's_order": {"agree": 1, "disagree": 0}}, "RPBE against r²SCAN+rVV10": {"on_each_member's_sign": {"agree": 2, "disagree": 0}, "on_each_pair's_order": {"agree": 1, "disagree": 0}, "mean_difference": 0.0, "mean_absolute_difference_as_percent_of_the_mean_size": 1.5, "mean_absolute_difference_in_changes_between_members_as_percent_of_their_mean_size": 2.6}, "rev-vdW-DF2 against r²SCAN+rVV10": {"on_each_member's_sign": {"agree": 2, "disagree": 0}, "on_each_pair's_order": {"agree": 1, "disagree": 0}, "mean_difference": -0.035, "mean_absolute_difference_as_percent_of_the_mean_size": 5.3, "mean_absolute_difference_in_changes_between_members_as_percent_of_their_mean_size": 1.3}, "HSE06 against r²SCAN+rVV10": {"on_each_member's_sign": {"agree": 2, "disagree": 0}, "on_each_pair's_order": {"agree": 1, "disagree": 0}, "mean_difference": 0.04, "mean_absolute_difference_as_percent_of_the_mean_size": 6.1, "mean_absolute_difference_in_changes_between_members_as_percent_of_their_mean_size": 0.0}}}, {"quantity": "the energy to take off NH₃(g), in eV", "methods_and_checks": ["r²SCAN+rVV10. Each value is one local removal from the lowest structure that a search found, with ligands from within 5 Å. What stays behind was only relaxed, so a value is an upper bound, and can jump by several eV between members with the atom that was within reach and how well its hole heals. All the methods share those structures, so their agreement doesn't make such a jump a trend in etching. None has been checked against a measurement. RPBE, rev-vdW-DF2 and HSE06 are single points on the r²SCAN+rVV10 structures and lattice, and of those only rev-vdW-DF2 has dispersion. The cell keeps the untreated lattice, so a modified layer can be strained. Energies have no zero-point, thermal or spin–orbit terms, and none is a barrier."], "members": [{"member": "F", "note": "Bonds cut: none. It had 3 of its 3 ligands already.", "r²SCAN+rVV10": 0.5, "RPBE": 0.02, "rev-vdW-DF2": 0.45, "HSE06": 0.24}, {"member": "Cl", "note": "Bonds cut: 1 Si–N. It had 3 of its 3 ligands already.", "r²SCAN+rVV10": 1.22, "RPBE": 0.69, "rev-vdW-DF2": 1.16, "HSE06": 1.0}], "agreement": {"margin": 0.03, "all methods": {"on_each_member's_sign": {"agree": 1, "disagree": 0, "too_close_to_tell": 1}, "on_each_pair's_order": {"agree": 1, "disagree": 0}}, "RPBE against r²SCAN+rVV10": {"on_each_member's_sign": {"agree": 1, "disagree": 0, "too_close_to_tell": 1}, "on_each_pair's_order": {"agree": 1, "disagree": 0}, "mean_difference": -0.505, "mean_absolute_difference_as_percent_of_the_mean_size": 58.7, "mean_absolute_difference_in_changes_between_members_as_percent_of_their_mean_size": 6.9}, "rev-vdW-DF2 against r²SCAN+rVV10": {"on_each_member's_sign": {"agree": 2, "disagree": 0}, "on_each_pair's_order": {"agree": 1, "disagree": 0}, "mean_difference": -0.055, "mean_absolute_difference_as_percent_of_the_mean_size": 6.4, "mean_absolute_difference_in_changes_between_members_as_percent_of_their_mean_size": 1.4}, "HSE06 against r²SCAN+rVV10": {"on_each_member's_sign": {"agree": 2, "disagree": 0}, "on_each_pair's_order": {"agree": 1, "disagree": 0}, "mean_difference": -0.24, "mean_absolute_difference_as_percent_of_the_mean_size": 27.9, "mean_absolute_difference_in_changes_between_members_as_percent_of_their_mean_size": 5.6}}}]}